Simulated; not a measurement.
{"material": "Im-3m Fe(111) on Fd-3m Si(111)", "family": "metals on semiconductors and insulators", "design": {"substrate": "Si", "film": "Fe", "fit": 1}, "method": "One abrupt interface between two stoichiometric slabs in vacuum, at 0 K, with the film strained to the substrate. Indices are on the axes of each space group's standard setting. Each crystal was relaxed beforehand in r²SCAN+rVV10 in VASP. The learned potential PET-MAD ranked its faces and endings, and with D3 chose the arrangement, and but for magnetic metals and some other magnets set the film's thinning and inner displacements and each slab's far face, which DFT holds as they are. r²SCAN+rVV10 in our DFT code (PAW, 480 eV, dipole correction) relaxed up to 6 Å on each side of the interface, and the same atoms of each slab alone, for up to three pairs of endings. The values are those of the pair with the highest work of separation less the cost of its two cuts, which is the potential's less what the bare slabs gain in DFT. A bare slab of diamond, Si, Ge or SiC is then run again, as a single point, from parallel spins on its atoms that lack a fourth neighbour. If that lowers it by over 0.02 J/m², the joined cell is run from the same start, in both directions. A cell that spin lowers by over 0.005 J/m², and leaves with a force of over 0.3 eV/Å, is relaxed again with it, and each cell's lowest state counts. That is done for the first pair of endings, and for any other that trails it by less than the first's bare slabs gain plus 0.15 J/m², and their ranking then counts each joined cell's gain too. Band edges are those of the unstrained bulk crystals in HSE06, plus any spin–orbit shift, lined up by the atoms' potentials in each slab's middle, and followed to the interface along any field there.", "check_against_measurements": {"summary": "The barriers were compared with published measurements on 249 pairs, whatever face was measured and with a pair's two barriers related by its measured gap, and were 0.45 eV off for electrons and 0.53 for holes (root mean square), with the largest misses on wide gaps. Their differences between two substrates under one metal beat predicting none, though for electrons only narrowly without the gaps of over 5 eV, but those between two metals on one substrate didn't: they were 0.44 eV off against 0.38, though 70% of those measured at 0.2 eV or more had the right sign. The works were compared with those of 62 pairs, mostly from liquid drops on ceramics or glass and then raised by 28% (the median by which the solid metals' calculated surface energies exceed their liquids' measured surface tensions), and were 0.76 J/m² too high on average, most of all on nitrides, SiC and diamond, and their differences were worse than predicting none (1.04 against 0.54 J/m²). The dipole is unchecked. Where two metals' barriers were calculated to differ by 0.65 eV or more, the measured difference was typically a third of that, so a ranking of metals is the calculation's, and may not hold in real contacts. The 25 electron barriers that were calculated at 0.6 eV or less, with 1.5 eV or more for holes, were 0.5 eV too low on average. About a fifth of the library was added after this comparison: most of its magnets, ordered alloys and semimetals, every crystal of over 24 atoms, and those with Pr, Nd or a noble gas. Eleven electron barriers with those metals, seven of them Cr's, were then 0.77 eV off, or 0.43 without Cr on BN, which was 2.2 eV too low. Three more were stopped unfinished.", "properties": {"electron barrier": {"bar": "missed, with an error in a change of substrate of 0.63 eV, against a bar of 0.40 and 1.31 for predicting no change", "least_change_taken_as_resolved": "0.65 eV"}, "hole barrier": {"bar": "missed, with an error in a change of substrate of 0.80 eV, against a bar of 0.40 and 1.71 for predicting no change", "least_change_taken_as_resolved": "0.8 eV"}}, "failed": {"a barrier's change between two metals on one substrate": "an error of 0.44 eV, against a bar of 0.40 and 0.38 for predicting no change", "work of separation": "an error in a change of 1.04 J/m², against a bar of 0.45 and 0.54 for predicting no change"}}, "known_limit": "Against measurements of liquid metals on crystals with a gap, this method's works of separation did worse than predicting no change. They are those of ideal, clean faces, and can be many times the measured ones, above all on diamond, SiC and nitrides. Our DFT code often warns that a k-mesh, which is shifted off Γ, lacks the crystal's symmetry. For 107 bulk crystals with that warning, the HSE06 gaps were within 0.1 eV of VASP's. Its effect on the slabs is untested.", "warnings": ["Nothing tests how far the two crystals would react in time, or whether this interface could be grown. Other faces, endings or oxygen contents can give very different values."], "caution": "Some of these results are doubtful; see the notes after them.", "substrate": {"formula": "Si", "space_group": "Fd-3m", "lattice_lengths_A": [5.431, 5.431, 5.431], "face": "(111)", "cells_in_the_ending": 1, "outer_planes_before_relaxing": "Si, Si at 0.8 Å", "hse06_gap_eV": 1.12, "r2scan_rvv10_gap_without_spin_orbit_coupling_eV": 0.72, "spin_orbit_coupling_included": false, "bare_ionisation_energy_eV": 5.18, "bare_electron_affinity_eV": 4.06}, "film": {"formula": "Fe", "space_group": "Im-3m", "lattice_lengths_A": [2.855, 2.855, 2.855], "face": "(111)", "cells_in_the_ending": 1, "outer_planes_before_relaxing": "Fe, Fe at 0.8 Å, Fe at 1.6 Å, Fe at 2.5 Å", "note": "The lattice lengths are the unstrained crystal's, and the bare levels the strained film's.", "bare_work_function_eV": 3.89}, "fit": "1 cell of Fe(111) on 1 of Si(111), with [01-1] along [10-1], in 12.8 Å² and 31 atoms; the film is strained by −4.9% and −4.9% in the plane and +5.4% along its normal", "values": {"electron_barrier_eV": 0.23, "hole_barrier_eV": 0.88, "work_of_separation_J_per_m2": 4.72, "shortest_distance_across_A": 2.25, "interface_dipole_eV": -0.41}, "standard_errors": {}, "definitions": {"electron_barrier_eV": "The substrate's conduction edge less the Fermi level.", "hole_barrier_eV": "The Fermi level less the substrate's valence edge.", "work_of_separation_J_per_m2": "The energy to part the interface into two relaxed slabs, with the film still strained.", "shortest_distance_across_A": "The shortest distance between an atom of the substrate and one of the film.", "interface_dipole_eV": "How far joining raises the film's levels against the substrate's, from where a common vacuum level puts them."}, "search": ["the learned potential PET-MAD, with D3's dispersion, relaxed 32 placings, and has a work of separation of 5.51 J/m² for this one", "Si ends, before relaxing and in one cell of its face, in Si, Si at 0.8 Å", "the far face of Si, away from the interface, is capped with hydrogen, which the count of atoms includes", "the potential has no spin, and was given Cr in place of Fe", "in the search, ferromagnetic Fe kept its bulk's structure throughout"], "other_endings": [], "bonding": "shortest distance across 2.25 Å (Fe–Si, the film's atom first); contacts within 1.17 times their covalent radii and 0.7 Å of both atoms' shortest: Fe–Si 86.1 per nm² at 2.25–2.65 Å", "structure": {"cell_A": [[3.84, 0.0, 0.0], [-1.92, 3.326, 0.0], [0.0, 0.0, 50.4]], "symbols": "Si Si Si Si Si Si Si Si Si Si Si Si Si Si Si Si H Fe Fe Fe Fe Fe Fe Fe Fe Fe Fe Fe Fe Fe Fe", "substrate_atoms": 17, "positions_from_the_learned_potential_A": [[0.01, 0.0, 8.6], [1.93, 1.11, 9.35], [1.93, 1.11, 11.7], [0.01, 2.22, 12.48], [-0.0, 2.22, 14.83], [0.0, 0.0, 15.61], [0.0, 0.0, 17.96], [1.92, 1.11, 18.75], [1.92, 1.11, 21.1], [0.0, 2.22, 21.88], [0.0, 2.22, 24.23], [0.0, 0.0, 25.02], [1.91, 3.32, 27.37], [1.91, 1.1, 28.12], [1.91, 1.12, 30.44], [-0.02, 2.22, 31.39], [0.01, 0.01, 7.1], [1.91, 1.11, 43.3], [3.83, 0.0, 42.43], [-0.01, 2.22, 41.56], [1.91, 1.11, 40.69], [3.83, 0.0, 39.82], [-0.01, 2.22, 38.96], [1.91, 1.11, 38.09], [3.83, 0.0, 37.22], [-0.01, 2.22, 36.35], [1.91, 1.11, 35.48], [3.83, 0.0, 34.61], [-0.01, 2.22, 33.74], [1.91, 1.11, 32.88], [3.83, 0.0, 32.01]], "relaxed_positions_A": [[0.01, 0.0, 8.6], [1.93, 1.11, 9.35], [1.93, 1.11, 11.7], [0.01, 2.22, 12.48], [0.0, 2.22, 14.83], [0.0, 0.0, 15.61], [0.0, 0.0, 17.96], [1.92, 1.11, 18.75], [1.92, 1.11, 21.1], [0.0, 2.22, 21.88], [0.0, 2.22, 24.23], [0.0, 0.0, 25.02], [1.92, 3.33, 27.37], [1.92, 1.11, 28.15], [1.91, 1.11, 30.49], [-0.01, 2.22, 31.49], [0.01, 0.01, 7.1], [1.91, 1.11, 43.25], [3.83, 0.01, 42.38], [-0.01, 2.22, 41.51], [1.91, 1.11, 40.64], [3.83, 0.01, 39.77], [-0.01, 2.22, 38.91], [1.91, 1.11, 38.04], [3.83, 0.01, 37.2], [-0.01, 2.22, 36.33], [1.91, 1.11, 35.48], [3.83, 0.0, 34.61], [-0.01, 2.22, 33.81], [1.91, 1.11, 32.94], [3.83, 0.0, 31.84]], "largest_force_eV_per_A": 0.079}, "spins_of_the_dangling_bonds": ["from a start with parallel spins, and in our DFT code's spheres, the one atom with a dangling bond on Si's joining face keeps 0.25 µB when it's bare", "spin on the dangling bonds of its joining face lowers Si's bare slab by 0.20 J/m², once it's relaxed again", "starting the dangling bonds with spin lowers the joined cell by next to nothing"], "notes_on_the_results": {"warnings": ["Alone, the slab of Si isn't fully reconstructed, and only its spins keep states out of the depths of its gap. Its bare levels, the dipole and the work may therefore be far from a real surface's, and so may the line-up where the crystals hardly bond.", "The dangling bonds' spins were started only in the collinear ways that the method names, on structures that were found without them. r²SCAN often favours magnetism too much, and the real face may have none."]}, "run_times": ["structure search with the learned potential PET-MAD and D3 (31 atoms): 107 s on 16 vCPUs (AMD EPYC).", "r²SCAN+rVV10 potentials and edges of a bulk crystal in our DFT code (2 atoms): 5 s on 16 vCPUs (Intel Xeon).", "HSE06 band edges of a bulk crystal in our DFT code (2 atoms): 6 s on 16 vCPUs (Intel Xeon).", "r²SCAN+rVV10 relaxation of a slab in our DFT code, 3 runs (14 to 31 atoms): 20 to 296 s each on 16 vCPUs (AMD EPYC, Intel Xeon).", "r²SCAN+rVV10 single point of a slab in our DFT code, 3 runs (14 to 31 atoms): 22 to 237 s each on 16 vCPUs (AMD EPYC, Intel Xeon).", "r²SCAN+rVV10 single point of a slab, from further starts of its spins, in our DFT code, 4 runs (17 to 31 atoms): 27 to 211 s each on 16 vCPUs (AMD EPYC, Intel Xeon).", "r²SCAN+rVV10 relaxation of a slab, from further starts of its spins, in our DFT code (17 atoms): 72 s on 16 vCPUs (Intel Xeon).", "HSE06 band edges of Si, at listed points and over the zone, in our DFT code (2 atoms): 7 s on 16 vCPUs (AMD EPYC)."]}